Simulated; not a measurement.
{"formula": "CmWN3", "space_group": "Ama2", "property": "orbital make-up of the electronic states", "method": {"name": "r²SCAN, with Löwdin's projections of the states", "program": "our DFT code", "known_error": "In our tests on 61 crystals, our DFT code and VASP agreed within 0.05 eV on a centre and 1 point on a share nine times in ten, but another choice of orbitals often changes a share by 10 to 60% of itself, and typically moves a centre by 0.1 eV, or by 0.3 for an early metal's d and 0.7 for a metal's p."}, "notes": ["Our DFT code projects the states on free atoms' orbitals, made orthogonal by Löwdin's method, and our own script averages over energy, so counts and shares are approximate.", "A shell's centre is the mean energy of the middle 80% of its filled states, over all its element's atoms, and its marks are the means around their 10% and 90% points. Its count includes its share of the bonds, so a formally empty shell has one too.", "What a shell has below the lowest energy that is counted, as in the 2s bands of N, O and F, is left out, so its count can be short.", "Energies are from the valence-band top, and states are counted down to −12 eV. A shell may have gaps between its marks, so its centre is a mean and needn't be a level. Weight in a distant band can pull a mark far out, and the centre too.", "In reality the 5f states of Cm are much changed by spin–orbit coupling and by correlation, which are left out, so their figures are only a rough guide.", "The shares of the highest filled and the lowest empty state are means over any states that are degenerate with them. Those within 0.3 eV can differ, since a flatter band nearby can outweigh that state.", "The rest of the states lies in shells that aren't named, such as most elements' outer s, or in no orbital, as between the atoms. Most metals' empty p shells aren't projected on, so their neighbours' counts and shares take in part of that weight.", "The d shell of Cm is wide enough to take in part of the neighbours' states, so its weight in the filled states can be too high.", "These states are calculated without spin–orbit coupling, which would split W 5d.", "The remaining notes are on the crystal's structure and ground state.", "Nearly all the compounds of Cm from which the hull is built are copies of like elements' compounds, so a missing competing phase is likelier than usual.", "The gap in r²SCAN is typically 20 to 30% too narrow, by our tests.", "With spin–orbit coupling a gap in r²SCAN is usually too narrow, so it needn't be nearer the real one than the gap without.", "r²SCAN can choose the wrong magnetic order, or give one to a crystal that really has none."], "caution": "The crystal's structure or ground state is in some doubt; see the notes after the results.", "structure": {"cell": {"a": 3.812, "b": 14.601, "c": 5.585}, "sites": [["Cm", "4b", 0.25, 0.1717, 0], ["W", "4b", 0.25, 0.4128, 0.0426], ["N", "4b", 0.25, 0.0548, 0.6197], ["N", "4b", 0.25, 0.3068, 0.2268], ["N", "4b", 0.25, 0.3786, 0.7332]], "relaxed_in": "r²SCAN", "starting_structure": "a guess, made by putting other elements into another crystal's structure, with its cell estimated from like compounds, by learned potentials and a fit to DFT's volumes"}, "values": {"filled_shells": {"Cm 6d": {"electrons_per_atom": 1.3, "centre_eV": -2.98, "lower_mark_eV": -4.5, "upper_mark_eV": -1.1}, "Cm 5f": {"electrons_per_atom": 7.1, "centre_eV": -1.68, "lower_mark_eV": -2.6, "upper_mark_eV": -0.8}, "W 5d": {"electrons_per_atom": 3.4, "centre_eV": -4.03, "lower_mark_eV": -5.6, "upper_mark_eV": -2.0}, "N 2p": {"electrons_per_atom": 4.0, "centre_eV": -2.72, "lower_mark_eV": -5.1, "upper_mark_eV": -0.6}}, "shares_within_0.3_eV_of_the_valence_band_top_percent": {"N 2p": 60, "Cm 5f": 30, "W 5d": 3, "Cm 6d": 2, "the rest": 4}, "shares_within_0.3_eV_of_the_conduction_band_bottom_percent": {"W 5d": 59, "N 2p": 22, "Cm 6d": 13, "Cm 5f": 4, "the rest": 2}, "shares_of_the_highest_filled_state_percent": {"N 2p": 60, "Cm 5f": 30, "W 5d": 4, "Cm 6d": 2, "the rest": 4}, "shares_of_the_lowest_empty_state_percent": {"W 5d": 64, "N 2p": 18, "Cm 6d": 12, "Cm 5f": 4, "the rest": 1}}, "ground_state": {"method": "r²SCAN", "program": "our DFT code", "energy_above_hull_meV_per_atom": 19, "magnetic_order": "antiferromagnetic"}, "notes_on_the_results": {"notes": ["The remaining notes are on the crystal's structure and ground state.", "The crystal lies 19 meV per atom above another structure of this formula, one built by analogy with a form of YWN₃, in space group C2/c."]}, "run_times": {"this_property": ["Our DFT code, r²SCAN single point with density of states (20 atoms, 100 k-points, 968-point k-mesh for the density of states, spin-polarised): 3.4 min on 16 vCPUs (Intel Xeon)."]}}